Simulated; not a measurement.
{"formula": "TlGd2CuS4", "space_group": "Cmcm", "property": "Bader charges", "method": {"name": "r²SCAN, with Bader's analysis of the density", "program": "our DFT code", "known_error": "In our tests on over 100 crystals, our DFT code's and VASP's mean charges of an element differed by 0.01 e in the median, and by about 0.3 e at most, in perchlorates, where our DFT code's match a calculation with all the electrons."}, "notes": ["Sites are numbered by element in the order of the structure's list, and are given only where an element's atoms differ by 0.05 e or more.", "A Bader charge is not an oxidation state: in a salt it's usually smaller, and in an alloy it also counts how the atoms share the space.", "Our own script averages the atoms' charges, and gives any maximum of the density on a bond between two like atoms of a non-metal or metalloid to those atoms.", "The values leave out spin–orbit coupling.", "The remaining notes are on the crystal's structure and ground state.", "r²SCAN can choose the wrong magnetic order, or give one to a crystal that really has none."], "caution": "The crystal's structure or ground state is in some doubt; see the notes after the results.", "structure": {"cell": {"a": 3.987, "b": 13.68, "c": 13.801}, "sites": [["Tl", "4c", 0, 0.1059, 0.25], ["Gd", "8f", 0, 0.3658, 0.0619], ["Cu", "4c", 0, 0.834, 0.25], ["S", "4a", 0, 0, 0], ["S", "4c", 0, 0.4266, 0.25], ["S", "8f", 0, 0.2619, 0.6114]], "relaxed_in": "r²SCAN", "starting_structure": "a guess, made by putting other elements into another crystal's structure, and relaxing or resizing it with learned potentials"}, "values": {"mean_charges_e": {"Tl": 0.66, "Gd": 1.91, "Cu": 0.46, "S": -1.24}, "charges_of_unlike_sites_e": {"S1": -1.35, "S2": -1.14, "S3": -1.23}, "mean_basin_volumes_Å3": {"Tl": 28.8, "Gd": 16.7, "Cu": 13.3, "S": 28.2}}, "ground_state": {"method": "r²SCAN", "program": "our DFT code", "energy_above_hull_meV_per_atom": 0, "magnetic_order": "antiferromagnetic"}, "notes_on_the_results": {"notes": ["The remaining notes are on the crystal's structure and ground state.", "Without spin–orbit coupling, a narrow gap in r²SCAN of a compound of Sb, Te, Hg or Tl can be too wide as well as too narrow."]}, "run_times": {"this_property": ["Our DFT code, r²SCAN single point with Bader charges (16 atoms, 96 k-points, spin-polarised): 92 s on 16 vCPUs (Intel Xeon)."]}}